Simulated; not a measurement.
{"material": "P4₂/mnm ZnSb₂O₆(101) on Cmcm TlI(010)", "family": "junctions of semiconductors and insulators", "design": {"substrate": "TlI", "film": "ZnSb2O6", "fit": 1}, "method": "One abrupt interface between two stoichiometric slabs in vacuum, at 0 K, with the film strained to the substrate. Indices are on the axes of each space group's standard setting. Each crystal was relaxed beforehand in r²SCAN+rVV10 in VASP. The learned potential PET-MAD ranked its faces and endings, and with D3 chose the arrangement, and but for magnetic metals and some other magnets set the film's thinning and inner displacements and each slab's far face, which DFT holds as they are. r²SCAN+rVV10 in our DFT code (PAW, 480 eV, dipole correction) relaxed up to 6 Å on each side of the interface, and the same atoms of each slab alone, for up to three pairs of endings. The values are those of the pair with the highest work of separation less the cost of its two cuts, which is the potential's less what the bare slabs gain in DFT. Band edges are those of the unstrained bulk crystals in HSE06, plus any spin–orbit shift, lined up by the atoms' potentials in each slab's middle, and followed to the interface along any field there. The spin–orbit shifts of TlI are HSE06's own, on that build. They're how far the whole zone's edges move, against the mean potential, when the coupling is turned on. The spin–orbit shifts of ZnSb₂O₆ are from r²SCAN in VASP.", "check_against_measurements": {"summary": "The valence offsets were compared with published measurements on 103 pairs, whatever face was measured, and the conduction offsets on 40, many of them derived from measured gaps. They were 0.91 and 0.93 eV off (root mean square). Half of the valence offsets were within 0.38 eV, but 19 missed by over 1 eV, and the worst by 3.9 eV. Sorted afterwards, those with a face that is said to be made neutral by a partly filled plane, or with a warning of a field, did no better than predicting no change, and those with a gap of over 6 eV were about 1.2 eV off. The work and the dipole are unchecked. About a fifth of the library was added after this comparison: most of its magnets, ordered alloys and semimetals, every crystal of over 24 atoms, and those with Pr, Nd or a noble gas.", "properties": {"valence offset": {"bar": "missed, with a mean error in a change of 0.92 eV, against a bar of 0.35 and 1.76 for predicting no change", "least_change_taken_as_resolved": "0.95 eV"}, "conduction offset": {"bar": "missed, with a mean error in a change of 0.70 eV, against a bar of 0.35 and 1.42 for predicting no change", "least_change_taken_as_resolved": "0.95 eV"}}}, "known_limit": "Our DFT code often warns that a k-mesh, which is shifted off Γ, lacks the crystal's symmetry. For 107 bulk crystals with that warning, the HSE06 gaps were within 0.1 eV of VASP's. Its effect on the slabs is untested.", "warnings": ["Nothing tests how far the two crystals would react in time, or whether this interface could be grown. Other faces, endings or oxygen contents can give very different values."], "caution": "Some of these results are doubtful; see the notes after them.", "substrate": {"formula": "TlI", "space_group": "Cmcm", "lattice_lengths_A": [4.593, 12.852, 5.215], "face": "(010)", "cells_in_the_ending": 1, "outer_planes_before_relaxing": "Tl, I at 0.4 Å", "on_the_relaxed_bare_face": "each element's outermost atom lies at a depth of 0.0 Å for Tl and 0.3 Å for I", "hse06_gap_eV": 2.14, "r2scan_rvv10_gap_without_spin_orbit_coupling_eV": 2.4, "spin_orbit_coupling_included": true, "bare_ionisation_energy_eV": 5.27, "bare_electron_affinity_eV": 3.13}, "film": {"formula": "ZnSb2O6", "space_group": "P4_2/mnm", "lattice_lengths_A": [4.668, 4.668, 9.299], "face": "(101)", "cells_in_the_ending": 1, "outer_planes_before_relaxing": "ZnO₂, Sb₂O₄ at 1.5 Å, Sb₂O₄ at 2.9 Å (the cut goes through a plane of Zn₂O₄, and leaves it partly filled, with ZnO₂)", "on_the_relaxed_bare_face": "each element's outermost atom lies at a depth of 0.0 Å for O, 0.4 Å for Zn and 1.6 Å for Sb", "note": "The lattice lengths are the unstrained crystal's, and the bare levels the strained film's.", "hse06_gap_eV": 2.81, "r2scan_rvv10_gap_without_spin_orbit_coupling_eV": 1.65, "spin_orbit_coupling_included": true, "bare_ionisation_energy_eV": 8.97, "bare_electron_affinity_eV": 6.16}, "fit": "1 cell of ZnSb₂O₆(101) on 2 of TlI(010), with [010] along [100], in 47.9 Å² and 114 atoms; the film is strained by +0.2% and −1.6% in the plane and +0.9% along its normal", "values": {"valence_offset_eV": -2.9, "conduction_offset_eV": -2.23, "work_of_separation_J_per_m2": 0.51, "shortest_distance_across_A": 2.69, "interface_dipole_eV": 0.8, "alignment": "a broken gap (type III), with the lower conduction edge in ZnSb₂O₆ and the higher valence edge in TlI"}, "standard_errors": {"valence_offset_eV": 0.2, "conduction_offset_eV": 0.2, "interface_dipole_eV": 0.2}, "definitions": {"valence_offset_eV": "The film's valence edge less the substrate's.", "conduction_offset_eV": "The film's conduction edge less the substrate's.", "work_of_separation_J_per_m2": "The energy to part the interface into two relaxed slabs, with the film still strained.", "shortest_distance_across_A": "The shortest distance between an atom of the substrate and one of the film.", "interface_dipole_eV": "How far joining raises the film's levels against the substrate's, from where a common vacuum level puts them.", "standard_errors": "Rough allowances for tied endings, a field in a slab, charge in r²SCAN's bands or a semimetal's gap on the k-mesh. They aren't statistical, and leave out the method's own error."}, "search": ["the learned potential PET-MAD, with D3's dispersion, relaxed 32 placings, and has a work of separation of 0.54 J/m² for this one", "TlI ends, before relaxing and in one cell of its face, in Tl, I at 0.4 Å", "ZnSb₂O₆ ends, before relaxing and in one cell of its face, in ZnO₂, Sb₂O₄ at 1.5 Å, Sb₂O₄ at 2.9 Å (the cut goes through a plane of Zn₂O₄, and leaves it partly filled, with ZnO₂)"], "other_endings": [], "bonding": "shortest distance across 2.69 Å (Zn–I, the film's atom first); contacts within 1.17 times their covalent radii and 0.7 Å of both atoms' shortest: Zn–I 2.1 per nm² at 2.69 Å", "structure": {"cell_A": [[4.593, 0.0, 0.0], [0.0, 10.43, 0.0], [0.0, 0.0, 53.76]], "symbols": "Tl I I Tl Tl I I Tl Tl I I Tl Tl I I Tl Tl I I Tl Tl I I Tl O Zn O O O Sb Sb O O O O Sb Sb O O O O Zn Zn O O O O Sb Sb O O O O Sb Sb O O O O Zn Zn O O O O Sb Sb O O O O Sb Sb O O O O Zn Zn O O O O Sb Sb O O O O Sb Sb O O O O Zn Zn O O O O Sb Sb O O O O Sb Sb O O O Zn O", "substrate_atoms": 24, "positions_from_the_learned_potential_A": [[2.29, 3.9, 6.9], [4.59, 1.3, 7.25], [2.3, 3.92, 10.21], [0.0, 1.31, 10.57], [4.59, 3.91, 13.31], [2.3, 1.3, 13.71], [0.0, 3.91, 16.63], [2.3, 1.3, 17.03], [2.32, 3.88, 19.75], [0.01, 1.33, 20.13], [2.18, 4.01, 23.15], [0.11, 1.22, 23.7], [2.29, 9.11, 6.9], [4.59, 6.52, 7.25], [2.3, 9.13, 10.21], [0.0, 6.52, 10.57], [4.59, 9.13, 13.31], [2.3, 6.52, 13.71], [0.0, 9.13, 16.63], [2.3, 6.52, 17.03], [2.3, 9.15, 19.84], [0.01, 6.5, 19.99], [2.26, 9.15, 23.06], [4.46, 6.64, 23.44], [4.47, 0.24, 46.86], [0.59, 8.86, 46.48], [1.52, 7.2, 46.72], [3.68, 8.21, 45.28], [4.14, 2.95, 45.49], [0.34, 1.17, 45.29], [2.51, 6.5, 45.26], [1.78, 4.72, 45.27], [1.58, 10.02, 45.14], [3.77, 0.5, 43.9], [4.07, 5.76, 44.24], [0.42, 4.0, 44.04], [2.77, 9.23, 43.82], [1.77, 7.5, 43.74], [1.4, 2.23, 43.94], [4.08, 8.57, 42.54], [3.67, 3.43, 42.63], [0.41, 6.72, 42.48], [2.71, 1.6, 42.51], [1.35, 4.91, 42.48], [1.8, 10.16, 42.38], [3.61, 6.1, 41.19], [4.11, 0.9, 41.17], [0.42, 9.54, 41.11], [2.72, 4.32, 41.11], [1.79, 2.58, 40.96], [1.36, 7.8, 40.96], [3.65, 8.85, 39.85], [4.08, 3.64, 39.85], [0.42, 1.9, 39.7], [2.72, 7.11, 39.7], [1.82, 5.32, 39.63], [1.32, 0.11, 39.63], [4.08, 6.5, 38.39], [3.66, 1.28, 38.38], [0.42, 4.67, 38.3], [2.72, 9.88, 38.3], [1.36, 2.83, 38.21], [1.78, 8.04, 38.21], [3.61, 4.01, 36.97], [4.12, 9.22, 36.97], [0.42, 7.44, 36.9], [2.72, 2.22, 36.9], [1.79, 0.48, 36.75], [1.36, 5.7, 36.75], [3.65, 6.75, 35.64], [4.08, 1.54, 35.64], [0.42, 10.23, 35.49], [2.72, 5.01, 35.49], [1.82, 3.23, 35.42], [1.32, 8.44, 35.42], [4.08, 4.41, 34.18], [3.66, 9.62, 34.18], [0.42, 2.57, 34.09], [2.72, 7.78, 34.09], [1.36, 0.73, 34.01], [1.78, 5.94, 34.01], [3.61, 1.91, 32.76], [4.12, 7.13, 32.76], [0.42, 5.34, 32.7], [2.72, 0.12, 32.69], [1.79, 8.81, 32.54], [1.36, 3.6, 32.54], [3.65, 4.65, 31.43], [4.08, 9.87, 31.43], [0.42, 8.13, 31.27], [2.72, 2.91, 31.31], [1.82, 1.12, 31.21], [1.3, 6.35, 31.18], [4.07, 2.29, 29.98], [3.66, 7.53, 29.9], [0.42, 0.44, 29.92], [2.71, 5.72, 29.94], [1.37, 9.03, 29.74], [1.79, 3.85, 29.84], [3.7, 10.24, 28.47], [4.07, 4.96, 28.66], [0.46, 3.22, 28.56], [2.73, 8.46, 28.38], [1.82, 6.68, 28.16], [1.43, 1.51, 28.45], [3.83, 2.48, 27.2], [4.1, 7.76, 27.13], [0.25, 5.98, 27.19], [2.66, 0.84, 27.13], [1.88, 9.48, 26.89], [1.38, 4.24, 27.1], [3.88, 5.33, 25.69], [2.79, 3.65, 25.8], [2.2, 1.64, 25.48]], "relaxed_positions_A": [[2.29, 3.9, 6.9], [4.59, 1.3, 7.25], [2.3, 3.92, 10.21], [0.0, 1.31, 10.57], [4.59, 3.91, 13.31], [2.3, 1.3, 13.71], [0.0, 3.91, 16.63], [2.3, 1.3, 17.03], [2.32, 3.89, 19.66], [0.01, 1.35, 20.18], [2.2, 4.02, 23.13], [0.09, 1.24, 23.63], [2.29, 9.11, 6.9], [4.59, 6.52, 7.25], [2.3, 9.13, 10.21], [0.0, 6.52, 10.57], [4.59, 9.13, 13.31], [2.3, 6.52, 13.71], [0.0, 9.13, 16.63], [2.3, 6.52, 17.03], [2.3, 9.16, 19.78], [0.01, 6.5, 20.05], [2.28, 9.2, 23.08], [4.49, 6.71, 23.41], [4.47, 0.24, 46.85], [0.59, 8.85, 46.47], [1.52, 7.19, 46.71], [3.68, 8.21, 45.27], [4.14, 2.95, 45.48], [0.34, 1.17, 45.28], [2.51, 6.5, 45.25], [1.78, 4.71, 45.26], [1.58, 10.02, 45.13], [3.77, 0.5, 43.88], [4.07, 5.76, 44.22], [0.42, 4.0, 44.02], [2.77, 9.23, 43.81], [1.77, 7.5, 43.73], [1.4, 2.22, 43.92], [4.08, 8.57, 42.53], [3.67, 3.42, 42.62], [0.41, 6.72, 42.47], [2.71, 1.59, 42.5], [1.35, 4.91, 42.47], [1.8, 10.16, 42.37], [3.61, 6.1, 41.18], [4.11, 0.89, 41.16], [0.42, 9.54, 41.1], [2.72, 4.32, 41.1], [1.79, 2.58, 40.95], [1.36, 7.79, 40.95], [3.65, 8.85, 39.84], [4.08, 3.63, 39.83], [0.42, 1.89, 39.68], [2.72, 7.11, 39.69], [1.82, 5.32, 39.62], [1.32, 0.11, 39.62], [4.08, 6.5, 38.37], [3.66, 1.28, 38.37], [0.42, 4.66, 38.29], [2.72, 9.88, 38.29], [1.36, 2.83, 38.2], [1.78, 8.04, 38.2], [3.61, 4.01, 36.96], [4.12, 9.22, 36.96], [0.42, 7.44, 36.89], [2.72, 2.22, 36.89], [1.79, 0.48, 36.74], [1.36, 5.69, 36.74], [3.65, 6.75, 35.63], [4.08, 1.53, 35.63], [0.42, 10.22, 35.48], [2.72, 5.01, 35.48], [1.82, 3.22, 35.41], [1.32, 8.44, 35.41], [4.08, 4.4, 34.17], [3.66, 9.61, 34.16], [0.42, 2.57, 34.08], [2.72, 7.78, 34.08], [1.36, 0.73, 33.99], [1.78, 5.94, 34.0], [3.61, 1.91, 32.75], [4.12, 7.12, 32.75], [0.42, 5.34, 32.68], [2.72, 0.12, 32.68], [1.79, 8.81, 32.53], [1.36, 3.6, 32.53], [3.65, 4.65, 31.42], [4.08, 9.87, 31.42], [0.42, 8.13, 31.25], [2.72, 2.91, 31.29], [1.82, 1.12, 31.22], [1.31, 6.34, 31.19], [4.07, 2.29, 29.99], [3.65, 7.53, 29.91], [0.42, 0.44, 29.89], [2.69, 5.71, 29.9], [1.38, 9.02, 29.75], [1.77, 3.85, 29.85], [3.7, 10.23, 28.47], [4.09, 4.96, 28.66], [0.46, 3.21, 28.54], [2.73, 8.45, 28.36], [1.81, 6.68, 28.17], [1.44, 1.51, 28.45], [3.83, 2.47, 27.2], [4.1, 7.73, 27.16], [0.26, 5.96, 27.17], [2.65, 0.83, 27.13], [1.86, 9.48, 26.93], [1.4, 4.23, 27.11], [3.87, 5.31, 25.7], [2.78, 3.62, 25.73], [2.15, 1.63, 25.5]], "largest_force_eV_per_A": 0.014}, "notes_on_the_results": {"warnings": ["ZnSb₂O₆'s bare levels, and so the dipole, are those of its partly filled plane, and may be far from a real surface's. So may the line-up, where the crystals hardly bond.", "In r²SCAN's narrower gaps the two crystals' bands overlap, so charge that passes between them may make the offsets too small.", "The comparison with measurements had no search of the whole zone, and took every spin–orbit shift from r²SCAN, so it doesn't test how the edges of TlI are found here."]}, "run_times": ["structure search with the learned potential PET-MAD and D3 (114 atoms): 377 s on 16 vCPUs (AMD EPYC).", "r²SCAN+rVV10 potentials and edges of a bulk crystal in our DFT code, 2 runs (4 to 18 atoms): 6 to 7 s each on 16 vCPUs (AMD EPYC).", "HSE06 band edges of a bulk crystal in our DFT code, 2 runs (4 to 18 atoms): 8 to 13 s each on 16 vCPUs (AMD EPYC).", "r²SCAN+rVV10 relaxation of a slab in our DFT code, 3 runs (24 to 114 atoms): 33 to 304 s each on 16 vCPUs (Intel Xeon).", "r²SCAN+rVV10 single point of a slab in our DFT code, 3 runs (24 to 114 atoms): 26 to 138 s each on 16 vCPUs (Intel Xeon).", "HSE06 band edges of TlI, at listed points and over the zone, in our DFT code (4 atoms): 14 s on 16 vCPUs (Intel Xeon).", "HSE06 band edges of TlI over the zone, without and with spin–orbit coupling, each started from r²SCAN, in our DFT code (4 atoms): 87 s on 16 vCPUs (Intel Xeon).", "HSE06 band edges of ZnSb₂O₆, at listed points and over the zone, in our DFT code (18 atoms): 11 s on 16 vCPUs (Intel Xeon)."]}